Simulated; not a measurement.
{"material": "Fm-3m GeTe(110) on Pnma CaZrO₃(001)", "family": "junctions of semiconductors and insulators", "design": {"substrate": "CaZrO3", "film": "GeTe Fm-3m", "fit": 1}, "method": "One abrupt interface between two stoichiometric slabs in vacuum, at 0 K, with the film strained to the substrate. The bulk runs that line the slabs up are on that build too, but HSE06's edges are from an earlier one, and keep the places that they have there against the middle of r²SCAN+rVV10's gap. Indices are on the axes of each space group's standard setting. Each crystal was relaxed beforehand in r²SCAN+rVV10 in VASP. The learned potential PET-MAD ranked its faces and endings, and with D3 chose the arrangement, and but for magnetic metals and some other magnets set the film's thinning and inner displacements and each slab's far face, which DFT at first holds as they are. On earlier builds of our DFT code (PAW, 480 eV, dipole correction), r²SCAN+rVV10 first relaxed up to 6 Å on each side of the interface, and the same atoms of each slab alone, for up to three pairs of endings. The reported pair is the one that then had the highest work of separation less the cost of its two cuts, which is the potential's less what the bare slabs gain in DFT. Our DFT code's own optimiser moved every atom of the film, in the joined cell and alone, and the substrate's outer layers in the joined cell. The bare substrate stayed as it was. In the joined cell and the film alone the film also started from the evenly strained crystal's heights, and the lower result counts. Band edges are those of the unstrained bulk crystals in HSE06, plus any spin–orbit shift, lined up by the atoms' potentials in each slab's middle, and followed to the interface along any field there. The spin–orbit shifts of GeTe are HSE06's own, on that build. They're how far the whole zone's edges move, against the mean potential, when the coupling is turned on. The spin–orbit shifts of CaZrO₃ are from r²SCAN in VASP.", "check_against_measurements": {"summary": "The valence offsets were compared with published measurements on 103 pairs, whatever face was measured, and the conduction offsets on 40, many of them derived from measured gaps. They were 0.91 and 0.93 eV off (root mean square). Half of the valence offsets were within 0.38 eV, but 19 missed by over 1 eV, and the worst by 3.9 eV. Sorted afterwards, those with a face that is said to be made neutral by a partly filled plane, or with a warning of a field, did no better than predicting no change, and those with a gap of over 6 eV were about 1.2 eV off. The work and the dipole are unchecked. About a fifth of the library was added after this comparison: most of its magnets, ordered alloys and semimetals, every crystal of over 24 atoms, and those with Pr, Nd or a noble gas.", "properties": {"valence offset": {"bar": "missed, with a mean error in a change of 0.92 eV, against a bar of 0.35 and 1.76 for predicting no change", "least_change_taken_as_resolved": "0.95 eV"}, "conduction offset": {"bar": "missed, with a mean error in a change of 0.70 eV, against a bar of 0.35 and 1.42 for predicting no change", "least_change_taken_as_resolved": "0.95 eV"}}}, "known_limit": "Our DFT code often warns that a k-mesh, which is shifted off Γ, lacks the crystal's symmetry. For 107 bulk crystals with that warning, the HSE06 gaps were within 0.1 eV of VASP's. Its effect on the slabs is untested.", "warnings": ["Nothing tests how far the two crystals would react in time, or whether this interface could be grown. Other faces, endings or oxygen contents can give very different values."], "caution": "Some of these results are doubtful; see the notes after them.", "substrate": {"formula": "CaZrO3", "space_group": "Pnma", "lattice_lengths_A": [5.766, 7.999, 5.572], "face": "(001)", "cells_in_the_ending": 1, "outer_planes_before_relaxing": "O₂, O at 0.5 Å, Ca₂Zr₂ at 1.1 Å, O at 1.7 Å", "on_the_relaxed_bare_face": "each element's outermost atom lies at a depth of 0.0 Å for O, 0.5 Å for Ca and 0.8 Å for Zr", "hse06_gap_eV": 5.63, "r2scan_rvv10_gap_without_spin_orbit_coupling_eV": 4.57, "spin_orbit_coupling_included": true, "bare_ionisation_energy_eV": 7.03, "bare_electron_affinity_eV": 1.4}, "film": {"formula": "GeTe", "space_group": "Fm-3m", "lattice_lengths_A": [5.945, 5.945, 5.945], "face": "(110)", "cells_in_the_ending": 1, "outer_planes_before_relaxing": "GeTe, GeTe at 2.1 Å", "on_the_relaxed_bare_face": "each element's outermost atom lies at a depth of 0.0 Å for Te and 0.4 Å for Ge", "note": "The lattice lengths are the unstrained crystal's, and the bare levels the strained film's.", "hse06_gap_eV": 0.26, "r2scan_rvv10_gap_without_spin_orbit_coupling_eV": 0.12, "spin_orbit_coupling_included": true, "bare_ionisation_energy_eV": 4.44, "bare_electron_affinity_eV": 4.18}, "fit": "2 cells of GeTe(110) on 1 of CaZrO₃(001), with [001] along [100], in 46.1 Å² and 114 atoms; the film is strained by −3.0% and −4.9% in the plane, and started at +5.3% along its normal", "values": {"valence_offset_eV": 3.96, "conduction_offset_eV": -1.41, "work_of_separation_J_per_m2": 0.92, "shortest_distance_across_A": 1.9, "interface_dipole_eV": 1.37, "alignment": "straddling (type I), with the lower conduction edge in GeTe and the higher valence edge in GeTe"}, "standard_errors": {}, "definitions": {"valence_offset_eV": "The film's valence edge less the substrate's.", "conduction_offset_eV": "The film's conduction edge less the substrate's.", "work_of_separation_J_per_m2": "The energy to part the interface into two relaxed slabs, with the film still strained.", "shortest_distance_across_A": "The shortest distance between an atom of the substrate and one of the film.", "interface_dipole_eV": "How far joining raises the film's levels against the substrate's, from where a common vacuum level puts them."}, "search": ["the learned potential PET-MAD, with D3's dispersion, relaxed 32 placings, and has a work of separation of 0.98 J/m² for this one", "CaZrO₃ ends, before relaxing and in one cell of its face, in O₂, O at 0.5 Å, Ca₂Zr₂ at 1.1 Å, O at 1.7 Å", "GeTe ends, before relaxing and in one cell of its face, in GeTe, GeTe at 2.1 Å"], "other_endings": [], "bonding": "shortest distance across 1.90 Å (Ge–O, the film's atom first); contacts within 1.17 times their covalent radii and 0.7 Å of both atoms' shortest: Ge–O 4.3 per nm² at 1.90–1.91 Å, Te–Zr 4.3 per nm² at 3.13 Å, Te–Ca 8.7 per nm² at 3.52–3.59 Å", "structure": {"cell_A": [[5.766, 0.0, 0.0], [0.0, 7.999, 0.0], [0.0, 0.0, 56.0]], "symbols": "O O O Ca Zr Zr Ca O O O O O O Ca Zr Zr Ca O O O O O O Ca Zr Zr Ca O O O O O O Ca Zr Zr Ca O O O O O O Ca Zr Zr Ca O O O O O O Ca Zr Zr Ca O O O O O O Ca Zr Zr Ca O O O Ge Te Ge Te Ge Te Ge Te Ge Te Ge Te Ge Te Ge Te Ge Te Ge Te Ge Te Ge Te Ge Te Ge Te Ge Te Ge Te Ge Te Ge Te Ge Te Ge Te Ge Te Ge Te", "substrate_atoms": 70, "positions_from_the_learned_potential_A": [[2.03, 3.94, 6.86], [2.03, 0.07, 6.85], [5.54, 6.0, 7.04], [3.12, 2.0, 7.58], [0.28, 7.93, 7.68], [0.28, 4.07, 7.68], [3.17, 6.0, 7.36], [5.49, 2.0, 7.64], [4.09, 4.37, 8.78], [4.09, 7.63, 8.78], [1.03, 4.34, 9.49], [1.03, 7.65, 9.49], [2.6, 2.0, 9.81], [5.45, 6.0, 10.4], [2.92, 0.0, 10.42], [2.92, 4.0, 10.42], [0.32, 2.0, 10.57], [3.12, 6.0, 11.03], [4.59, 3.51, 11.57], [4.59, 0.49, 11.57], [1.73, 3.55, 12.14], [1.73, 0.45, 12.14], [0.24, 6.0, 12.63], [3.18, 2.0, 13.16], [0.0, 0.0, 13.23], [0.0, 4.0, 13.23], [2.58, 6.0, 13.31], [5.53, 2.0, 13.83], [4.03, 4.45, 14.33], [4.03, 7.54, 14.33], [1.15, 4.45, 14.92], [1.15, 7.54, 14.92], [2.64, 2.0, 15.42], [5.46, 6.0, 15.94], [2.88, 0.0, 16.02], [2.88, 4.0, 16.02], [0.3, 2.0, 16.09], [3.12, 6.0, 16.62], [4.61, 3.55, 17.11], [4.61, 0.45, 17.11], [1.73, 3.55, 17.71], [1.73, 0.45, 17.71], [0.24, 6.0, 18.21], [3.18, 2.0, 18.73], [0.0, 0.0, 18.8], [0.0, 4.0, 18.8], [2.58, 6.0, 18.88], [5.53, 2.0, 19.4], [4.03, 4.45, 19.9], [4.03, 7.54, 19.9], [1.19, 4.45, 20.49], [1.19, 7.55, 20.49], [2.67, 2.0, 21.03], [5.48, 6.0, 21.52], [2.89, 7.99, 21.6], [2.89, 4.01, 21.6], [0.31, 2.0, 21.62], [3.1, 6.0, 22.22], [4.8, 3.77, 22.48], [4.8, 0.23, 22.48], [1.84, 3.55, 23.37], [1.83, 0.45, 23.37], [0.35, 6.0, 23.84], [2.94, 2.0, 24.74], [5.72, 0.02, 24.24], [5.72, 3.98, 24.24], [2.63, 6.0, 24.49], [5.32, 2.0, 24.55], [4.03, 4.39, 25.33], [4.02, 7.61, 25.33], [3.9, 0.01, 48.81], [1.21, 0.02, 49.15], [1.1, 2.02, 47.22], [4.06, 2.01, 46.85], [3.95, 0.01, 44.64], [1.19, 0.01, 44.67], [1.16, 2.0, 42.72], [4.05, 2.01, 42.45], [4.05, 0.0, 40.51], [1.17, 0.01, 40.24], [1.16, 2.0, 38.29], [4.05, 2.01, 38.03], [4.05, 0.0, 36.08], [1.17, 0.01, 35.81], [1.16, 2.0, 33.87], [4.05, 2.01, 33.6], [4.02, 0.05, 31.58], [1.2, 7.98, 31.4], [1.15, 2.01, 29.41], [4.1, 2.0, 29.5], [4.12, 0.04, 27.2], [1.24, 0.04, 27.05], [3.9, 4.01, 48.81], [1.21, 4.02, 49.15], [1.1, 6.02, 47.22], [4.06, 6.01, 46.85], [3.95, 4.01, 44.64], [1.19, 4.01, 44.67], [1.16, 6.0, 42.72], [4.05, 6.0, 42.45], [4.05, 4.0, 40.51], [1.17, 4.01, 40.24], [1.16, 6.0, 38.29], [4.05, 6.0, 38.03], [4.05, 4.0, 36.08], [1.17, 4.01, 35.81], [1.16, 6.0, 33.87], [4.05, 6.0, 33.6], [4.03, 3.95, 31.58], [1.2, 4.03, 31.4], [1.2, 6.01, 29.32], [4.1, 6.01, 29.12], [4.13, 3.97, 27.2], [1.25, 3.97, 27.05]], "relaxed_positions_A": [[2.03, 3.94, 6.86], [2.03, 0.07, 6.85], [5.54, 6.0, 7.04], [3.12, 2.0, 7.58], [0.28, 7.93, 7.68], [0.28, 4.07, 7.68], [3.17, 6.0, 7.36], [5.49, 2.0, 7.64], [4.09, 4.37, 8.78], [4.09, 7.63, 8.78], [1.03, 4.34, 9.49], [1.03, 7.65, 9.49], [2.6, 2.0, 9.81], [5.45, 6.0, 10.4], [2.92, 0.0, 10.42], [2.92, 4.0, 10.42], [0.32, 2.0, 10.57], [3.12, 6.0, 11.03], [4.59, 3.51, 11.57], [4.59, 0.49, 11.57], [1.73, 3.55, 12.14], [1.73, 0.45, 12.14], [0.24, 6.0, 12.63], [3.18, 2.0, 13.16], [0.0, 0.0, 13.23], [0.0, 4.0, 13.23], [2.58, 6.0, 13.31], [5.53, 2.0, 13.83], [4.03, 4.45, 14.33], [4.03, 7.54, 14.33], [1.15, 4.45, 14.92], [1.15, 7.54, 14.92], [2.64, 2.0, 15.42], [5.46, 6.0, 15.94], [2.88, 0.0, 16.02], [2.88, 4.0, 16.02], [0.3, 2.0, 16.09], [3.12, 6.0, 16.62], [4.61, 3.55, 17.11], [4.61, 0.45, 17.11], [1.73, 3.55, 17.71], [1.73, 0.45, 17.71], [0.24, 6.0, 18.21], [3.18, 2.0, 18.73], [0.0, 0.0, 18.8], [0.0, 4.0, 18.8], [2.58, 6.0, 18.88], [5.53, 2.0, 19.4], [4.03, 4.45, 19.9], [4.03, 7.54, 19.9], [1.19, 4.44, 20.48], [1.19, 7.55, 20.48], [2.68, 2.0, 21.03], [5.47, 6.0, 21.51], [2.9, 7.99, 21.61], [2.9, 4.01, 21.61], [0.32, 2.0, 21.63], [3.1, 6.0, 22.22], [4.81, 3.77, 22.47], [4.8, 0.23, 22.47], [1.84, 3.55, 23.38], [1.84, 0.45, 23.38], [0.36, 6.0, 23.86], [2.96, 1.99, 24.75], [5.72, 0.02, 24.23], [5.72, 3.98, 24.23], [2.65, 5.99, 24.49], [5.34, 2.0, 24.54], [4.02, 4.38, 25.33], [4.01, 7.62, 25.32], [3.93, -0.01, 48.62], [1.24, -0.01, 49.04], [1.12, 1.99, 47.11], [4.1, 1.99, 46.73], [3.87, -0.03, 44.3], [1.17, -0.02, 44.6], [1.04, 1.99, 42.59], [4.04, 1.99, 42.33], [3.88, 0.02, 40.07], [1.15, 0.01, 40.24], [1.03, 1.99, 38.1], [4.04, 1.99, 38.02], [3.9, -0.08, 35.82], [1.16, -0.03, 35.89], [1.06, 1.99, 33.88], [4.05, 1.99, 33.69], [3.95, 0.07, 31.57], [1.17, 7.96, 31.51], [1.07, 1.99, 29.3], [4.04, 1.99, 29.61], [4.08, 0.1, 27.17], [1.22, 0.0, 27.09], [3.94, 3.99, 48.62], [1.24, 3.98, 49.04], [1.12, 5.99, 47.1], [4.1, 5.99, 46.73], [3.87, 4.0, 44.3], [1.17, 3.99, 44.6], [1.04, 5.99, 42.57], [4.04, 5.99, 42.31], [3.88, 3.95, 40.07], [1.15, 3.97, 40.24], [1.03, 5.99, 38.24], [4.04, 5.99, 38.02], [3.9, 4.05, 35.82], [1.16, 4.0, 35.89], [1.05, 5.99, 33.67], [4.05, 5.99, 33.78], [3.95, 3.91, 31.57], [1.17, 4.01, 31.51], [1.15, 5.99, 29.39], [4.09, 5.98, 29.06], [4.08, 3.88, 27.17], [1.22, 3.98, 27.09]], "largest_force_eV_per_A": 0.021}, "notes_on_the_results": {"warnings": ["In the slab of GeTe, the elements' potentials have shifted from the bulk's by amounts that differ by 0.26 eV, and their mean places its edges.", "Spin–orbit coupling may close or invert GeTe's gap, so its edges may be out by a few tenths of an eV.", "The film is thin, and has vacuum above it, so one under an electrode could keep more polarisation. Where the cell is wide enough, it may have lost its field by splitting into columns that are polarised in opposite directions, in a pattern that depends on the cell and can differ between the joined cell and the film alone. The comparison with measurements had nearly rigid films, and doesn't test a freed one.", "The comparison with measurements had no search of the whole zone, and took every spin–orbit shift from r²SCAN, so it doesn't test how the edges of GeTe are found here."]}, "run_times": ["structure search with the learned potential PET-MAD and D3 (114 atoms): 221 s on 16 vCPUs (AMD EPYC).", "r²SCAN+rVV10 potentials and edges of a bulk crystal in our DFT code, 2 runs (2 to 20 atoms): 3 to 6 s each on 16 vCPUs (AMD EPYC).", "HSE06 band edges of a bulk crystal in our DFT code (20 atoms): 22 s on 60 vCPUs (AMD EPYC).", "HSE06 band edges of a bulk crystal in our DFT code (2 atoms): 5 s on 16 vCPUs (AMD EPYC).", "r²SCAN+rVV10 relaxation of a slab in our DFT code, 3 runs (44 to 114 atoms): 41 to 682 s each on 16 vCPUs (AMD EPYC, Intel Xeon).", "r²SCAN+rVV10 single point of a slab in our DFT code, 3 runs (44 to 114 atoms): 37 to 268 s each on 16 vCPUs (AMD EPYC, Intel Xeon).", "r²SCAN+rVV10 single point of a slab in our DFT code, 3 runs (114 atoms): 264 to 479 s each on 16 vCPUs (Intel Xeon).", "r²SCAN+rVV10 single point of a slab in our DFT code, 4 runs (44 to 70 atoms): 79 to 265 s each on 8 vCPUs (Intel Xeon).", "potentials and band edges of a bulk crystal in our DFT code, in r²SCAN+rVV10, 2 runs (2 to 20 atoms): 5 to 10 s each on 16 vCPUs (Intel Xeon).", "r²SCAN+rVV10 relaxation of a slab in our DFT code, by its own optimiser, 2 runs (114 atoms): 170 to 769 s each on 32 vCPUs (AMD EPYC, Intel Xeon).", "r²SCAN+rVV10 relaxation of a slab in our DFT code, by its own optimiser, 2 runs (44 atoms): 67 to 100 s each on 16 vCPUs (Intel Xeon).", "HSE06 band edges of CaZrO₃, at listed points and over the zone, in our DFT code (20 atoms): 17 s on 16 vCPUs (AMD EPYC).", "HSE06 band edges of GeTe, at listed points and over the zone, in our DFT code (2 atoms): 10 s on 16 vCPUs (AMD EPYC).", "HSE06 band edges of GeTe over the zone, without and with spin–orbit coupling, each started from r²SCAN, in our DFT code (2 atoms): 27 s on 16 vCPUs (Intel Xeon)."]}